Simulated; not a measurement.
{"property": "binding of a point defect to a dislocation", "host": "Ta", "host_structure": "bcc", "dislocation": "1/2⟨111⟩ edge dislocation", "burgers_vector": "1/2⟨111⟩, 2.84 Å long", "line": "⟨112⟩", "glide_plane": "{110}", "defect": "Ag in place of Ta", "series": ["Substitutes for Ta, and its vacancy, at the 1/2⟨111⟩ edge dislocation in Ta, by defect", "Ag in place of Ta at the dislocations of Ta, by dislocation", "Substitutional Ag at the 1/2⟨111⟩ edge dislocation in bcc elements, by host"], "definition": "The defect's energy in the perfect crystal less that at its best place found at the core, each over the same cell without it, so that a positive value means attraction. The defect is defined by the atoms added and removed, and may take any shape.", "cell": "A periodic cell of 414 atoms, 8.0 Å long along the line, has two straight dislocations of opposite sign. Each lies 20 Å from the nearest other, and the cell was strained to cancel its mean normal stresses across the line, which leaves shear stresses of up to 0.3 GPa. One dislocation takes the defect.", "method": "Plane-wave PAW DFT in our DFT code, at 0 K, with no vibrations or spin–orbit coupling. Every run has a cutoff of 330 eV (the middle of its fade, and below the program's default for many elements), with our DFT code's larger frozen core for Ta, and Gaussian smearing of 0.25 eV. PBEsol relaxed the structures, at its own lattice. The values in r²SCAN and RPBE are single points on those, scaled to each one's own volume. Each supercell's energy follows our DFT code's search for lower electronic states, magnetic ones included. The reference is a perfect supercell of 216 atoms with the same length along the line. Forces are under 0.02 eV/Å, with the atoms over 11 Å across the line from the defect held, on a 1×1×2 k-mesh that is shifted by a quarter step. Half-shifted meshes of 2×2×8 and 3×3×8 in the two cells, run from the same moments with no new search, change PBEsol's binding by -0.03 eV, which is added to each method's value. They also decide between places within 0.08 eV.", "search": "At the core the learned potential PET-MAD made 47 relaxations, from unlike sites and from random leaps. DFT relaxed 6 structures: the lowest of those and some sites picked for their strain or bonding. The perfect crystal was searched likewise, with 1 in DFT.", "known_errors": "This kind of calculation narrowly missed its check against measurements. r²SCAN gave 9 of 13 bindings within a factor of 1.5 (median error 18%), while H in Al, N in Fe, O in Ta and Ag in Al were 36 to 70% too weak. Differences between like cases had 13 of 16 signs right, but a median error of 53%, where 50% was allowed. That covers only the hosts Al, Fe, Ni, Cu, Ag, Ta and W. In a test with embedded-atom potentials, this cell bound a vacancy 8% more strongly in W and 2% more strongly in Fe than a cell over twice as wide. In 5 DFT repeats, a line at least half as long again changed the binding by 0.015 eV (3%) on average. In 11 random cases, a search twice as wide and from another seed changed none by over 0.03 eV (3%). On nine bindings in Al, Cu, Mo and W, eight of them in smaller cells, r²SCAN in VASP differed by 0.012 eV (2%) on average, and by at most 0.035 eV (9%). On 27 in Al, Nb and Ta it differed by 0.029 eV (4%) on average, and most for Fe, whose moments differed too: by 0.12 eV (14%) in Ta, and by 0.23 eV in Nb, where our DFT code found no binding. In 58 tests of r²SCAN, PBEsol and RPBE on small cells, these settings gave forces within 0.5% of those at 600 eV with the default cores.", "binding_energy_eV": {"PBEsol": 0.17, "r²SCAN": 0.18, "RPBE": 0.15}, "agreement": "All find attraction. They span 0.03 eV, or 18% of their mean size.", "by_place": {"about": "PBEsol's binding at each unlike place that it relaxed, on the relaxations' mesh, plus the finer meshes' change of the best place's binding. So the other rows can be 0.1 eV off.", "columns": ["x from the core's middle (Å)", "y", "the clean site's volume (% over the crystal's)", "nearest atoms", "binding (eV)"], "rows": [[0.0, -0.8, -2.7, "12 Ta at 2.62–3.17 Å", 0.17], [-0.9, -0.8, -3.2, "12 Ta at 2.62–3.22 Å", 0.16], [-1.8, -0.7, -3.3, "11 Ta at 2.62–3.13 Å", 0.13], [-14.5, 0.0, -0.3, "14 Ta at 2.87–3.30 Å", -0.01, "between the dislocations"], [0.5, 1.8, 11.5, "13 Ta at 2.81–3.42 Å", -0.02], [0.0, -3.1, -3.8, "14 Ta at 2.74–3.39 Å", -0.04]]}, "structures_in_PBEsol": {"about": "Of the main states. Atoms are given in Å from the guest, with z along the line, and at the core y normal to {110}. The crystal's nearest neighbours are 2.84 Å apart. A Löwdin charge depends on its basis, and suits only a comparison of the two places.", "clean_core": {"atoms_unlike_the_crystal's_by_common_neighbour_analysis_in_8.04_ang_of_line": {"other": 13}}, "at_the_core": {"ang_from_the_core's_middle": 0.8, "side": "the extra half-plane's (compressed)", "clean_site's_Voronoi_volume_percent_over_the_crystal's": -2.7, "nearest_atoms": "12 Ta at 2.62–3.17 Å", "ang_off_its_site": 0.16, "host_atoms_that_moved_over_0.3_bonds": 0, "Lowdin_charge_e": 0.68, "moment_added_to_the_cell_muB": 0.0, "atoms": ["Ag 0.00 0.00 0.00", "Ta 2.61 0.25 0.15", "Ta -2.61 0.26 -0.14", "Ta 0.90 -2.29 -1.34", "Ta -0.90 -2.29 1.35", "Ta 0.86 0.13 2.80", "Ta -0.86 0.13 -2.80", "Ta 0.51 2.55 1.36", "Ta -0.53 2.55 -1.36", "Ta 1.70 0.18 -2.50", "Ta -1.70 0.18 2.50", "Ta 1.81 -2.22 1.37", "Ta -1.82 -2.22 -1.36", "Ta 2.73 2.65 -1.30", "Ta -2.73 2.66 1.31"]}, "in_the_perfect_crystal": {"nearest_atoms": "14 Ta at 2.88–3.29 Å", "ang_off_its_site": 0.0, "host_atoms_that_moved_over_0.3_bonds": 0, "Lowdin_charge_e": 0.66, "moment_added_to_the_cell_muB": 0.0, "atoms": ["Ag 0.00 0.00 0.00", "Ta 0.96 -2.35 -1.35", "Ta -2.88 0.00 0.00", "Ta -0.96 2.36 1.36", "Ta 2.88 0.00 0.00", "Ta -0.96 -2.36 1.36", "Ta 0.96 2.36 -1.36", "Ta -0.96 0.00 -2.73", "Ta 0.96 0.00 2.73", "Ta 1.89 0.00 -2.67", "Ta -1.89 0.00 2.67", "Ta -1.90 -2.32 -1.34", "Ta 1.90 2.32 1.34", "Ta -1.90 2.33 -1.35", "Ta 1.90 -2.33 1.35"]}}, "run_times": ["PBEsol relaxation of the host alone in the dipole's cell, with a search for lower electronic states, in our DFT code (414 atoms): 88 s on one H200.", "a search of a defect's sites and shapes, with the learned potential PET-MAD, 2 runs (216 to 414 atoms): 97 to 147 s each on 16 vCPUs (AMD EPYC).", "PBEsol relaxation of the defect in the dipole's cell, with a search for lower electronic states, in our DFT code, 6 runs (414 atoms): 82 to 88 s each on one H100.", "PBEsol single point of the host alone in the dipole's cell, on a finer mesh, in our DFT code (414 atoms): 34 s on one H100.", "PBEsol single point of the defect in the dipole's cell, on a finer mesh, in our DFT code, 3 runs (414 atoms): 33 to 34 s each on one H100.", "r²SCAN single point of the defect in the dipole's cell, with a search for lower electronic states, in our DFT code (414 atoms): 124 s on one H100.", "r²SCAN single point of the host alone in the dipole's cell, with a search for lower electronic states, in our DFT code (414 atoms): 118 s on one H100.", "RPBE single point of the defect in the dipole's cell, with a search for lower electronic states, in our DFT code (414 atoms): 70 s on one H100.", "RPBE single point of the host alone in the dipole's cell, with a search for lower electronic states, in our DFT code (414 atoms): 64 s on one H200.", "PBEsol relaxation of the host alone in the perfect supercell, with a search for lower electronic states, in our DFT code (216 atoms): 687 s on 16 vCPUs (AMD EPYC).", "PBEsol relaxation of the defect in the perfect supercell, with a search for lower electronic states, in our DFT code (216 atoms): 28 s on one H100.", "PBEsol single point of the host alone in the perfect supercell, on a finer mesh, in our DFT code (216 atoms): 20 s on one H200.", "PBEsol single point of the defect in the perfect supercell, on a finer mesh, in our DFT code (216 atoms): 21 s on one H100.", "r²SCAN single point of the defect in the perfect supercell, with a search for lower electronic states, in our DFT code (216 atoms): 41 s on one H100.", "r²SCAN single point of the host alone in the perfect supercell, with a search for lower electronic states, in our DFT code (216 atoms): 1,145 s on 16 vCPUs (AMD EPYC).", "RPBE single point of the defect in the perfect supercell, with a search for lower electronic states, in our DFT code (216 atoms): 26 s on one H100.", "RPBE single point of the host alone in the perfect supercell, with a search for lower electronic states, in our DFT code (216 atoms): 814 s on 16 vCPUs (AMD EPYC)."]}